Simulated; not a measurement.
{"material": "P4₂/mnm MnF₂(100) on R-3m AgScO₂(01-12)", "family": "junctions of semiconductors and insulators", "design": {"substrate": "AgScO2", "film": "MnF2", "fit": 1}, "method": "One abrupt interface between two stoichiometric slabs in vacuum, at 0 K, with the film strained to the substrate. Indices are on the axes of each space group's standard setting. Each crystal was relaxed beforehand in r²SCAN+rVV10 in VASP. The learned potential PET-MAD ranked its faces and endings, and with D3 chose the arrangement, and but for magnetic metals and some other magnets set the film's thinning and inner displacements and each slab's far face, which DFT holds as they are. r²SCAN+rVV10 in our DFT code (PAW, 480 eV, dipole correction) relaxed up to 6 Å on each side of the interface, and the same atoms of each slab alone, for up to three pairs of endings. The values are those of the pair with the highest work of separation less the cost of its two cuts, which is the potential's less what the bare slabs gain in DFT. Band edges are those of the unstrained bulk crystals in HSE06, plus any spin–orbit shift from r²SCAN in VASP, lined up by the atoms' potentials in each slab's middle, and followed to the interface along any field there.", "check_against_measurements": {"summary": "The valence offsets were compared with published measurements on 103 pairs, whatever face was measured, and the conduction offsets on 40, many of them derived from measured gaps. They were 0.91 and 0.93 eV off (root mean square). Half of the valence offsets were within 0.38 eV, but 19 missed by over 1 eV, and the worst by 3.9 eV. Sorted afterwards, those with a face that is said to be made neutral by a partly filled plane, or with a warning of a field, did no better than predicting no change, and those with a gap of over 6 eV were about 1.2 eV off. The work and the dipole are unchecked. About a fifth of the library was added after this comparison: most of its magnets, ordered alloys and semimetals, every crystal of over 24 atoms, and those with Pr, Nd or a noble gas.", "properties": {"valence offset": {"bar": "missed, with a mean error in a change of 0.92 eV, against a bar of 0.35 and 1.76 for predicting no change", "least_change_taken_as_resolved": "0.95 eV"}, "conduction offset": {"bar": "missed, with a mean error in a change of 0.70 eV, against a bar of 0.35 and 1.42 for predicting no change", "least_change_taken_as_resolved": "0.95 eV"}}}, "known_limit": "Our DFT code often warns that a k-mesh, which is shifted off Γ, lacks the crystal's symmetry. For 107 bulk crystals with that warning, the HSE06 gaps were within 0.1 eV of VASP's. Its effect on the slabs is untested.", "warnings": ["HSE06 can miss a magnet's gap by over 1 eV. It makes those of iron(III)'s and chromium(III)'s oxides too wide, and those of manganese(II)'s compounds too narrow.", "Nothing tests how far the two crystals would react in time, or whether this interface could be grown. Other faces, endings or oxygen contents can give very different values."], "substrate": {"formula": "AgScO2", "space_group": "R-3m", "lattice_lengths_A": [3.199, 3.199, 18.572], "face": "(01-12)", "cells_in_the_ending": 1, "outer_planes_before_relaxing": "O, AgSc at 0.6 Å, O at 1.2 Å, O at 2.7 Å", "on_the_relaxed_bare_face": "each element's outermost atom lies at a depth of 0.0 Å for O, 0.6 Å for Sc and 0.6 Å for Ag", "hse06_gap_eV": 3.52, "r2scan_rvv10_gap_without_spin_orbit_coupling_eV": 2.52, "spin_orbit_coupling_included": true, "bare_ionisation_energy_eV": 6.1, "bare_electron_affinity_eV": 2.58}, "film": {"formula": "MnF2", "space_group": "P4_2/mnm", "lattice_lengths_A": [4.835, 4.835, 3.29], "face": "(100)", "cells_in_the_ending": 1, "outer_planes_before_relaxing": "F, Mn at 0.9 Å, F at 1.9 Å, F at 2.4 Å", "on_the_relaxed_bare_face": "each element's outermost atom lies at a depth of 0.0 Å for F and 0.9 Å for Mn", "space_group_note": "The group is that without the spins. The cell was relaxed in a magnetic order of lower symmetry.", "note": "The lattice lengths are the unstrained crystal's, and the bare levels the strained film's.", "hse06_gap_eV": 4.82, "r2scan_rvv10_gap_without_spin_orbit_coupling_eV": 2.88, "spin_orbit_coupling_included": false, "bare_ionisation_energy_eV": 7.66, "bare_electron_affinity_eV": 2.85}, "fit": "4 cells of MnF₂(100) on 3 of AgScO₂(01-12), with [001] along [01-1-1], in 62.0 Å² and 180 atoms; the film is strained by −0.8% and −1.8% in the plane and +1.4% along its normal", "values": {"valence_offset_eV": -0.6, "conduction_offset_eV": 0.69, "work_of_separation_J_per_m2": 0.95, "shortest_distance_across_A": 2.03, "interface_dipole_eV": 0.96, "alignment": "straddling (type I), with the lower conduction edge in AgScO₂ and the higher valence edge in AgScO₂"}, "standard_errors": {}, "definitions": {"valence_offset_eV": "The film's valence edge less the substrate's.", "conduction_offset_eV": "The film's conduction edge less the substrate's.", "work_of_separation_J_per_m2": "The energy to part the interface into two relaxed slabs, with the film still strained.", "shortest_distance_across_A": "The shortest distance between an atom of the substrate and one of the film.", "interface_dipole_eV": "How far joining raises the film's levels against the substrate's, from where a common vacuum level puts them."}, "search": ["the learned potential PET-MAD, with D3's dispersion, relaxed 32 placings, and has a work of separation of 0.79 J/m² for this one", "AgScO₂ ends, before relaxing and in one cell of its face, in O, AgSc at 0.6 Å, O at 1.2 Å, O at 2.7 Å", "MnF₂ ends, before relaxing and in one cell of its face, in F, Mn at 0.9 Å, F at 1.9 Å, F at 2.4 Å", "the potential has no spin, and was given Zn in place of Mn", "in the search, magnetic MnF₂ kept its bulk's structure throughout"], "other_endings": [], "bonding": "shortest distance across 2.03 Å (Mn–O, the film's atom first); contacts within 1.17 times their covalent radii and 0.7 Å of both atoms' shortest: Mn–O 3.2 per nm² at 2.03–2.17 Å, F–Sc 3.2 per nm² at 2.09–2.13 Å, Mn–Ag 1.6 per nm² at 3.32 Å", "magnetism": ["bulk MnF₂ is antiferromagnetic, with 4.6 µB on Mn, which came lowest from 7 collinear starts in VASP's r²SCAN before it was relaxed, by 15 meV for each magnetic atom; longer and non-collinear orders weren't tried, and the real crystal's may differ", "in our DFT code's spheres, which differ from VASP's, its magnetic atoms nearest the interface have 4.1 to 4.2 µB on Mn, against 4.1 µB on Mn at the bare face; inside the slab they have 4.2 µB on Mn", "MnF₂'s cells are counted as magnetic ones, and its slab's moments needn't cancel", "with spins started as in the bulk, the joined cell has 0.0 µB, and its parts 0.0"], "moments_of_the_structures_atoms_bohr_magnetons": [-0.0, 0.0, 0.0, -0.0, -0.0, 0.0, 0.0, -0.0, -0.0, 0.0, 0.0, -0.0, 0.0, 0.0, 0.0, 0.0, 0.0, 0.0, 0.0, 0.0, 0.0, 0.0, 0.0, 0.0, 0.0, 0.0, 0.0, 0.03, -0.0, 0.0, 0.0, -0.0, -0.0, 0.0, 0.0, -0.0, -0.0, 0.0, 0.0, -0.0, 0.0, 0.0, 0.0, 0.0, 0.0, 0.0, 0.0, 0.0, 0.0, 0.0, 0.0, 0.0, 0.0, 0.0, 0.01, 0.03, -0.0, 0.0, 0.0, -0.0, -0.0, 0.0, 0.0, -0.0, -0.0, 0.0, 0.0, -0.0, 0.0, 0.0, 0.0, 0.0, 0.0, 0.0, 0.0, 0.0, 0.0, 0.0, 0.0, 0.0, 0.01, 0.01, 0.0, 0.01, -0.07, -4.18, -0.02, 0.03, 4.2, 0.03, -0.03, -4.2, -0.03, 0.03, 4.2, 0.03, -0.03, -4.2, -0.03, 0.03, 4.2, 0.03, -0.03, -4.15, -0.02, 0.02, 4.06, 0.06, -0.07, -4.18, -0.02, 0.03, 4.2, 0.03, -0.03, -4.2, -0.03, 0.03, 4.2, 0.03, -0.03, -4.2, -0.03, 0.03, 4.2, 0.03, -0.03, -4.2, -0.02, 0.04, 4.06, 0.06, -0.07, -4.18, -0.02, 0.03, 4.2, 0.03, -0.03, -4.2, -0.03, 0.03, 4.2, 0.03, -0.03, -4.2, -0.03, 0.03, 4.2, 0.03, -0.03, -4.13, -0.04, 0.02, 4.15, 0.08, -0.07, -4.18, -0.02, 0.03, 4.2, 0.03, -0.03, -4.2, -0.03, 0.03, 4.2, 0.03, -0.03, -4.2, -0.03, 0.03, 4.16, 0.03, -0.03, -4.21, -0.04, 0.04, 4.1, 0.08], "structure": {"cell_A": [[0.0, 6.46, 0.0], [-9.598, 0.0, 0.0], [0.0, 0.0, 51.2]], "symbols": "O Ag Sc O O Ag Sc O O Ag Sc O O Ag Sc O O Ag Sc O O Ag Sc O O Ag Sc O O Ag Sc O O Ag Sc O O Ag Sc O O Ag Sc O O Ag Sc O O Ag Sc O O Ag Sc O O Ag Sc O O Ag Sc O O Ag Sc O O Ag Sc O O Ag Sc O O Ag Sc O O Ag Sc O F Mn F F Mn F F Mn F F Mn F F Mn F F Mn F F Mn F F Mn F F Mn F F Mn F F Mn F F Mn F F Mn F F Mn F F Mn F F Mn F F Mn F F Mn F F Mn F F Mn F F Mn F F Mn F F Mn F F Mn F F Mn F F Mn F F Mn F F Mn F F Mn F F Mn F F Mn F F Mn F", "substrate_atoms": 84, "positions_from_the_learned_potential_A": [[-3.2, 3.62, 6.86], [-3.2, 1.65, 7.44], [-4.8, 4.68, 7.45], [-3.2, 6.08, 7.88], [-4.8, 4.47, 9.46], [-4.8, 2.49, 10.04], [-3.2, 5.76, 9.97], [-4.8, 0.5, 10.58], [-3.2, 5.27, 12.04], [-3.2, 3.29, 12.63], [-4.8, 0.06, 12.63], [-3.2, 1.31, 13.22], [-4.8, 6.06, 14.69], [-4.8, 4.08, 15.28], [-3.2, 0.85, 15.28], [-4.8, 2.1, 15.87], [-6.4, 0.4, 17.35], [-3.2, 4.88, 17.94], [-4.8, 1.65, 17.94], [-3.2, 2.9, 18.53], [-4.79, 1.19, 19.98], [-4.77, 5.66, 20.55], [-3.19, 2.39, 20.65], [-4.74, 3.66, 21.11], [-6.43, 2.09, 22.6], [-6.44, 0.1, 22.89], [-4.85, 3.39, 23.17], [-3.31, 4.46, 23.98], [-0.0, 3.62, 6.86], [-0.0, 1.65, 7.44], [-1.6, 4.68, 7.45], [-9.6, 6.08, 7.88], [-1.6, 4.47, 9.46], [-1.6, 2.49, 10.04], [-0.0, 5.76, 9.97], [-1.6, 0.5, 10.58], [-0.0, 5.27, 12.04], [-0.0, 3.29, 12.63], [-1.6, 0.06, 12.63], [-0.0, 1.31, 13.22], [-1.6, 6.06, 14.69], [-1.6, 4.08, 15.28], [-0.0, 0.85, 15.28], [-1.6, 2.1, 15.87], [-3.2, 0.4, 17.35], [-0.0, 4.88, 17.94], [-1.6, 1.65, 17.94], [-0.0, 2.9, 18.53], [-1.6, 1.18, 19.99], [-1.61, 5.66, 20.59], [-0.02, 2.41, 20.61], [-1.61, 3.7, 21.22], [-3.18, 2.03, 22.74], [-3.23, 0.0, 23.32], [-1.61, 3.43, 23.29], [-9.44, 4.53, 23.87], [-6.4, 3.62, 6.86], [-6.4, 1.65, 7.44], [-8.0, 4.68, 7.45], [-6.4, 6.08, 7.88], [-8.0, 4.47, 9.46], [-8.0, 2.49, 10.04], [-6.4, 5.76, 9.97], [-8.0, 0.5, 10.58], [-6.4, 5.27, 12.04], [-6.4, 3.29, 12.63], [-8.0, 0.06, 12.63], [-6.4, 1.31, 13.22], [-8.0, 6.06, 14.69], [-8.0, 4.08, 15.28], [-6.4, 0.85, 15.28], [-8.0, 2.1, 15.87], [-9.6, 0.4, 17.35], [-6.4, 4.88, 17.94], [-8.0, 1.65, 17.94], [-6.4, 2.9, 18.53], [-8.0, 1.21, 19.97], [-8.01, 5.69, 20.5], [-6.39, 2.44, 20.56], [-8.04, 3.69, 21.03], [-9.59, 2.07, 22.67], [-9.47, 0.03, 23.11], [-7.97, 3.46, 23.04], [-6.39, 4.6, 23.26], [-3.5, 1.35, 44.34], [-2.56, 2.96, 43.38], [-1.61, 1.35, 42.42], [-4.01, 2.96, 41.89], [-0.16, 1.35, 40.93], [-1.1, 2.96, 39.97], [-3.5, 1.35, 39.44], [-2.56, 2.96, 38.48], [-1.61, 1.35, 37.52], [-4.01, 2.96, 36.99], [-0.16, 1.35, 36.03], [-1.1, 2.96, 35.06], [-3.5, 1.35, 34.54], [-2.56, 2.96, 33.57], [-1.61, 1.35, 32.61], [-4.01, 2.96, 32.08], [-0.16, 1.35, 31.12], [-1.1, 2.96, 30.16], [-3.5, 1.35, 29.63], [-2.56, 2.96, 28.67], [-1.61, 1.35, 27.71], [-4.01, 2.96, 27.18], [-4.95, 1.35, 26.22], [-1.1, 2.96, 25.26], [-8.3, 1.35, 44.34], [-7.35, 2.96, 43.38], [-6.41, 1.35, 42.42], [-8.81, 2.96, 41.89], [-4.95, 1.35, 40.93], [-5.9, 2.96, 39.97], [-8.3, 1.35, 39.44], [-7.35, 2.96, 38.48], [-6.41, 1.35, 37.52], [-8.81, 2.96, 36.99], [-4.95, 1.35, 36.03], [-5.9, 2.96, 35.06], [-8.3, 1.35, 34.54], [-7.35, 2.96, 33.57], [-6.41, 1.35, 32.61], [-8.81, 2.96, 32.08], [-4.95, 1.35, 31.12], [-5.9, 2.96, 30.16], [-8.3, 1.35, 29.63], [-7.35, 2.96, 28.67], [-6.41, 1.35, 27.71], [-8.81, 2.96, 27.18], [-0.16, 1.35, 26.22], [-5.9, 2.96, 25.26], [-3.5, 4.58, 44.34], [-2.56, 6.19, 43.38], [-1.61, 4.58, 42.42], [-4.01, 6.19, 41.89], [-0.16, 4.58, 40.93], [-1.1, 6.19, 39.97], [-3.5, 4.58, 39.44], [-2.56, 6.19, 38.48], [-1.61, 4.58, 37.52], [-4.01, 6.19, 36.99], [-0.16, 4.58, 36.03], [-1.1, 6.19, 35.06], [-3.5, 4.58, 34.54], [-2.56, 6.19, 33.57], [-1.61, 4.58, 32.61], [-4.01, 6.19, 32.08], [-0.16, 4.58, 31.12], [-1.1, 6.19, 30.16], [-3.5, 4.58, 29.63], [-2.56, 6.19, 28.67], [-1.61, 4.58, 27.71], [-4.01, 6.19, 27.18], [-4.95, 4.58, 26.22], [-1.1, 6.19, 25.26], [-8.3, 4.58, 44.34], [-7.35, 6.19, 43.38], [-6.41, 4.58, 42.42], [-8.81, 6.19, 41.89], [-4.95, 4.58, 40.93], [-5.9, 6.19, 39.97], [-8.3, 4.58, 39.44], [-7.35, 6.19, 38.48], [-6.41, 4.58, 37.52], [-8.81, 6.19, 36.99], [-4.95, 4.58, 36.03], [-5.9, 6.19, 35.06], [-8.3, 4.58, 34.54], [-7.35, 6.19, 33.57], [-6.41, 4.58, 32.61], [-8.81, 6.19, 32.08], [-4.95, 4.58, 31.12], [-5.9, 6.19, 30.16], [-8.3, 4.58, 29.63], [-7.35, 6.19, 28.67], [-6.41, 4.58, 27.71], [-8.81, 6.19, 27.18], [-0.16, 4.58, 26.22], [-5.9, 6.19, 25.26]], "relaxed_positions_A": [[-3.2, 3.62, 6.86], [-3.2, 1.65, 7.44], [-4.8, 4.68, 7.45], [-3.2, 6.08, 7.88], [-4.8, 4.47, 9.46], [-4.8, 2.49, 10.04], [-3.2, 5.76, 9.97], [-4.8, 0.5, 10.58], [-3.2, 5.27, 12.04], [-3.2, 3.29, 12.63], [-4.8, 0.06, 12.63], [-3.2, 1.31, 13.22], [-4.8, 6.06, 14.69], [-4.8, 4.08, 15.28], [-3.2, 0.85, 15.28], [-4.8, 2.1, 15.87], [-6.4, 0.4, 17.35], [-3.2, 4.88, 17.94], [-4.8, 1.65, 17.94], [-3.2, 2.9, 18.53], [-4.79, 1.17, 19.99], [-4.79, 5.65, 20.57], [-3.19, 2.4, 20.61], [-4.79, 3.65, 21.13], [-6.47, 2.01, 22.61], [-6.47, -0.01, 23.06], [-4.85, 3.26, 23.16], [-3.28, 4.41, 23.96], [-0.0, 3.62, 6.86], [-0.0, 1.65, 7.44], [-1.6, 4.68, 7.45], [-9.6, 6.08, 7.88], [-1.6, 4.47, 9.46], [-1.6, 2.49, 10.04], [-0.0, 5.76, 9.97], [-1.6, 0.5, 10.58], [0.0, 5.27, 12.04], [0.0, 3.29, 12.63], [-1.6, 0.06, 12.63], [0.0, 1.31, 13.22], [-1.6, 6.06, 14.69], [-1.6, 4.08, 15.28], [0.0, 0.85, 15.28], [-1.6, 2.1, 15.87], [-3.2, 0.4, 17.35], [0.0, 4.88, 17.94], [-1.6, 1.65, 17.94], [0.0, 2.9, 18.53], [-1.6, 1.18, 20.0], [-1.61, 5.66, 20.6], [-0.02, 2.42, 20.61], [-1.61, 3.68, 21.23], [-3.18, 1.98, 22.68], [-3.16, -0.08, 23.17], [-1.64, 3.29, 23.3], [-9.55, 4.5, 23.83], [-6.4, 3.62, 6.86], [-6.4, 1.65, 7.44], [-8.0, 4.68, 7.45], [-6.4, 6.08, 7.88], [-8.0, 4.47, 9.46], [-8.0, 2.49, 10.04], [-6.4, 5.76, 9.97], [-8.0, 0.5, 10.58], [-6.4, 5.27, 12.04], [-6.4, 3.29, 12.63], [-8.0, 0.06, 12.63], [-6.4, 1.31, 13.22], [-8.0, 6.06, 14.69], [-8.0, 4.08, 15.28], [-6.4, 0.85, 15.28], [-8.0, 2.1, 15.87], [-9.6, 0.4, 17.35], [-6.4, 4.88, 17.94], [-8.0, 1.65, 17.94], [-6.4, 2.9, 18.53], [-8.02, 1.2, 19.98], [-8.01, 5.68, 20.53], [-6.4, 2.4, 20.56], [-8.01, 3.69, 21.09], [-9.58, 2.05, 22.69], [-9.55, 0.01, 23.09], [-7.96, 3.42, 23.08], [-6.39, 4.48, 23.65], [-3.06, 1.38, 44.15], [-2.12, 2.99, 43.19], [-1.18, 1.38, 42.22], [-3.58, 2.99, 41.7], [0.28, 1.38, 40.73], [-0.66, 2.99, 39.77], [-3.06, 1.38, 39.24], [-2.12, 2.99, 38.28], [-1.18, 1.38, 37.32], [-3.58, 2.99, 36.79], [0.28, 1.38, 35.83], [-0.66, 2.99, 34.87], [-3.06, 1.38, 34.34], [-2.12, 2.99, 33.38], [-1.18, 1.38, 32.42], [-3.58, 2.99, 31.89], [0.28, 1.38, 30.93], [-0.76, 2.99, 30.12], [-3.18, 1.34, 29.33], [-2.12, 3.02, 28.59], [-0.98, 1.43, 27.85], [-3.46, 3.13, 27.04], [-4.24, 1.35, 26.41], [-1.22, 2.72, 25.31], [-7.86, 1.38, 44.15], [-6.92, 2.99, 43.19], [-5.98, 1.38, 42.22], [-8.38, 2.99, 41.7], [-4.52, 1.38, 40.73], [-5.46, 2.99, 39.77], [-7.86, 1.38, 39.24], [-6.92, 2.99, 38.28], [-5.98, 1.38, 37.32], [-8.38, 2.99, 36.79], [-4.52, 1.38, 35.83], [-5.46, 2.99, 34.87], [-7.86, 1.38, 34.34], [-6.92, 2.99, 33.38], [-5.98, 1.38, 32.42], [-8.38, 2.99, 31.89], [-4.52, 1.38, 30.93], [-5.53, 3.0, 29.93], [-7.98, 1.38, 29.26], [-6.96, 3.01, 28.34], [-5.92, 1.38, 27.58], [-8.32, 2.99, 26.55], [0.1, 1.35, 26.13], [-5.11, 2.7, 25.16], [-3.06, 4.61, 44.15], [-2.12, 6.22, 43.19], [-1.18, 4.61, 42.22], [-3.58, 6.22, 41.7], [0.28, 4.61, 40.73], [-0.66, 6.22, 39.77], [-3.06, 4.61, 39.24], [-2.12, 6.22, 38.28], [-1.18, 4.61, 37.32], [-3.58, 6.22, 36.79], [0.28, 4.61, 35.83], [-0.66, 6.22, 34.87], [-3.06, 4.61, 34.34], [-2.12, 6.22, 33.38], [-1.18, 4.61, 32.42], [-3.58, 6.22, 31.89], [0.28, 4.61, 30.93], [-0.72, 6.22, 30.08], [-3.03, 4.64, 29.53], [-2.02, 6.18, 28.51], [-0.97, 4.54, 27.69], [-3.49, 6.04, 27.12], [-4.42, 4.64, 25.78], [-1.18, 6.37, 25.58], [-7.86, 4.61, 44.15], [-6.92, 6.22, 43.19], [-5.98, 4.61, 42.22], [-8.38, 6.22, 41.7], [-4.52, 4.61, 40.73], [-5.46, 6.22, 39.77], [-7.86, 4.61, 39.24], [-6.92, 6.22, 38.28], [-5.98, 4.61, 37.32], [-8.38, 6.22, 36.79], [-4.52, 4.61, 35.83], [-5.46, 6.22, 34.87], [-7.86, 4.61, 34.34], [-6.92, 6.22, 33.38], [-5.98, 4.61, 32.42], [-8.38, 6.22, 31.89], [-4.52, 4.61, 30.93], [-5.55, 6.21, 29.96], [-7.96, 4.59, 29.3], [-6.94, 6.19, 28.36], [-5.96, 4.59, 27.37], [-8.32, 6.19, 26.71], [-0.01, 4.65, 25.85], [-5.06, 6.48, 25.16]], "largest_force_eV_per_A": 0.033}, "run_times": ["structure search with the learned potential PET-MAD and D3 (180 atoms): 255 s on 16 vCPUs (AMD EPYC).", "r²SCAN+rVV10 potentials and edges of a bulk crystal in our DFT code, 2 runs (4 to 6 atoms): 5 to 6 s each on 16 vCPUs (AMD EPYC).", "HSE06 band edges of a bulk crystal in our DFT code, 2 runs (4 to 6 atoms): 9 to 20 s each on 16 vCPUs (AMD EPYC, Intel Xeon).", "r²SCAN+rVV10 relaxation of a slab in our DFT code, 4 runs (84 to 180 atoms): 94 to 3,644 s each on 16 vCPUs (Intel Xeon).", "r²SCAN+rVV10 single point of a slab in our DFT code, 3 runs (84 to 180 atoms): 37 to 599 s each on 16 vCPUs (Intel Xeon)."]}